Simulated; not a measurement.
{"series": "Wet etching by F⁻ with NH₄⁺, with 3 further water molecules: Si(SiH₃)–SiH₃, with H or F on the centre", "what_changes": "the number of F groups on the centre", "about": "These values are gathered from the members' own records, and the series may have further members that aren't given here. A pair of members is compared in the methods that have both. The methods disagree on it if two put it in opposite orders, each by more than any stated margin, and it's otherwise too close to tell if one is within that margin. Signs are counted likewise. A percentage is null where the mean size is within the margin. Agreement between methods doesn't show that they're right.", "quantities": [{"quantity": "the free-energy barrier at 25 °C, in kJ/mol, as the largest rise from the separate reactants, their complex or an intermediate", "methods_and_checks": ["Each cluster is a free molecule, whose name gives the bond that breaks after a dash, or as atoms 1 and 2 of its SMILES, and one step's rate isn't a film's etch rate. The functionals' values are def2-TZVPD single points by PySCF 2.15.1, in SMD water unless another continuum is named, on B3LYP-D4's structures, which a learned potential proposed, and with B3LYP-D4's vibrations. Any CCSD(T) is Psi4 1.11's DLPNO, with MP2's correction to the basis limit and ωB97M-V's solvation. The separate reactants are the cluster alone, and the etchant with its waters, each at 1 mol/L but for water, which is pure. Every method's barrier is along the path whose top is the lowest found by ωB97M-V, though it may start from a minimum beside that path, and every method's highest free energy is on that same path, which needn't be the lowest by the other methods. These calculations missed their check against measurements. ωB97M-V's barriers are 13 kJ/mol (17%) off on average for molecules in water, and order 49 of 53 clearly different pairs rightly, but its differences are about as far off as the measured ones are large. Against films' etch rates it's 27 kJ/mol (30%) off for Si, Ge and their compounds, and 44 (54%) too low for metals' oxides. It orders only 24 of 35 clear pairs of films rightly, and wrongly makes nitride faster than silica in dilute HF, and Ge slower than Si in H₂O₂.", "The etchant's parts start together, and the cost of bringing them together from a dilute bath is left out."], "members": [{"member": "SiH₂(SiH₃)–SiH₃", "note": "Associative. Its zero leaves out the coming together of F⁻ and NH₄⁺ from a dilute bath, whose free energy is −6 kJ/mol by ωB97M-V at 1 mol/L, from three waters round each.", "ωB97M-V": 120.0, "PBE0-D3(BJ)": 125.1, "r²SCAN-D4": 118.2, "LC-ωPBE-D3(BJ)": 138.4, "CCSD(T)": 136.8, "ωB97M-V in C-PCM": 109.8}, {"member": "Si(SiH₃)F₂–SiH₃", "note": "Associative. Its zero leaves out the coming together of F⁻ and NH₄⁺ from a dilute bath, whose free energy is −6 kJ/mol by ωB97M-V at 1 mol/L, from three waters round each.", "ωB97M-V": 61.5, "PBE0-D3(BJ)": 73.1, "r²SCAN-D4": 63.8, "LC-ωPBE-D3(BJ)": 87.7, "CCSD(T)": 72.0, "ωB97M-V in C-PCM": 60.1}], "agreement": {"margin": 4.0, "all methods": {"on_each_member's_sign": {"agree": 2, "disagree": 0}, "on_each_pair's_order": {"agree": 1, "disagree": 0}}, "PBE0-D3(BJ) against ωB97M-V": {"on_each_member's_sign": {"agree": 2, "disagree": 0}, "on_each_pair's_order": {"agree": 1, "disagree": 0}, "mean_difference": 8.35, "mean_absolute_difference_as_percent_of_the_mean_size": 9.2, "mean_absolute_difference_in_changes_between_members_as_percent_of_their_mean_size": 11.1}, "r²SCAN-D4 against ωB97M-V": {"on_each_member's_sign": {"agree": 2, "disagree": 0}, "on_each_pair's_order": {"agree": 1, "disagree": 0}, "mean_difference": 0.25, "mean_absolute_difference_as_percent_of_the_mean_size": 2.3, "mean_absolute_difference_in_changes_between_members_as_percent_of_their_mean_size": 7.0}, "LC-ωPBE-D3(BJ) against ωB97M-V": {"on_each_member's_sign": {"agree": 2, "disagree": 0}, "on_each_pair's_order": {"agree": 1, "disagree": 0}, "mean_difference": 22.3, "mean_absolute_difference_as_percent_of_the_mean_size": 24.6, "mean_absolute_difference_in_changes_between_members_as_percent_of_their_mean_size": 13.3}, "CCSD(T) against ωB97M-V": {"on_each_member's_sign": {"agree": 2, "disagree": 0}, "on_each_pair's_order": {"agree": 1, "disagree": 0}, "mean_difference": 13.7, "mean_absolute_difference_as_percent_of_the_mean_size": 15.0, "mean_absolute_difference_in_changes_between_members_as_percent_of_their_mean_size": 10.8}, "ωB97M-V in C-PCM against ωB97M-V": {"on_each_member's_sign": {"agree": 2, "disagree": 0}, "on_each_pair's_order": {"agree": 1, "disagree": 0}, "mean_difference": -5.8, "mean_absolute_difference_as_percent_of_the_mean_size": 6.4, "mean_absolute_difference_in_changes_between_members_as_percent_of_their_mean_size": 15.0}}}, {"quantity": "the path's highest free energy above the separate reactants at 25 °C, in kJ/mol", "methods_and_checks": ["Each cluster is a free molecule, whose name gives the bond that breaks after a dash, or as atoms 1 and 2 of its SMILES, and one step's rate isn't a film's etch rate. The functionals' values are def2-TZVPD single points by PySCF 2.15.1, in SMD water unless another continuum is named, on B3LYP-D4's structures, which a learned potential proposed, and with B3LYP-D4's vibrations. Any CCSD(T) is Psi4 1.11's DLPNO, with MP2's correction to the basis limit and ωB97M-V's solvation. The separate reactants are the cluster alone, and the etchant with its waters, each at 1 mol/L but for water, which is pure. Every method's barrier is along the path whose top is the lowest found by ωB97M-V, though it may start from a minimum beside that path, and every method's highest free energy is on that same path, which needn't be the lowest by the other methods. These calculations missed their check against measurements. ωB97M-V's barriers are 13 kJ/mol (17%) off on average for molecules in water, and order 49 of 53 clearly different pairs rightly, but its differences are about as far off as the measured ones are large. Against films' etch rates it's 27 kJ/mol (30%) off for Si, Ge and their compounds, and 44 (54%) too low for metals' oxides. It orders only 24 of 35 clear pairs of films rightly, and wrongly makes nitride faster than silica in dilute HF, and Ge slower than Si in H₂O₂.", "The etchant's parts start together, and the cost of bringing them together from a dilute bath is left out."], "members": [{"member": "SiH₂(SiH₃)–SiH₃", "ωB97M-V": 120.0, "PBE0-D3(BJ)": 125.1, "r²SCAN-D4": 118.2, "LC-ωPBE-D3(BJ)": 138.4, "CCSD(T)": 136.8, "ωB97M-V in C-PCM": 109.8}, {"member": "Si(SiH₃)F₂–SiH₃", "ωB97M-V": 59.6, "PBE0-D3(BJ)": 73.1, "r²SCAN-D4": 63.8, "LC-ωPBE-D3(BJ)": 87.7, "CCSD(T)": 72.0, "ωB97M-V in C-PCM": 54.1}], "agreement": {"margin": 4.0, "all methods": {"on_each_member's_sign": {"agree": 2, "disagree": 0}, "on_each_pair's_order": {"agree": 1, "disagree": 0}}, "PBE0-D3(BJ) against ωB97M-V": {"on_each_member's_sign": {"agree": 2, "disagree": 0}, "on_each_pair's_order": {"agree": 1, "disagree": 0}, "mean_difference": 9.3, "mean_absolute_difference_as_percent_of_the_mean_size": 10.4, "mean_absolute_difference_in_changes_between_members_as_percent_of_their_mean_size": 13.9}, "r²SCAN-D4 against ωB97M-V": {"on_each_member's_sign": {"agree": 2, "disagree": 0}, "on_each_pair's_order": {"agree": 1, "disagree": 0}, "mean_difference": 1.2, "mean_absolute_difference_as_percent_of_the_mean_size": 3.3, "mean_absolute_difference_in_changes_between_members_as_percent_of_their_mean_size": 9.9}, "LC-ωPBE-D3(BJ) against ωB97M-V": {"on_each_member's_sign": {"agree": 2, "disagree": 0}, "on_each_pair's_order": {"agree": 1, "disagree": 0}, "mean_difference": 23.3, "mean_absolute_difference_as_percent_of_the_mean_size": 25.9, "mean_absolute_difference_in_changes_between_members_as_percent_of_their_mean_size": 16.1}, "CCSD(T) against ωB97M-V": {"on_each_member's_sign": {"agree": 2, "disagree": 0}, "on_each_pair's_order": {"agree": 1, "disagree": 0}, "mean_difference": 14.6, "mean_absolute_difference_as_percent_of_the_mean_size": 16.3, "mean_absolute_difference_in_changes_between_members_as_percent_of_their_mean_size": 7.3}, "ωB97M-V in C-PCM against ωB97M-V": {"on_each_member's_sign": {"agree": 2, "disagree": 0}, "on_each_pair's_order": {"agree": 1, "disagree": 0}, "mean_difference": -7.85, "mean_absolute_difference_as_percent_of_the_mean_size": 8.7, "mean_absolute_difference_in_changes_between_members_as_percent_of_their_mean_size": 7.8}}}]}